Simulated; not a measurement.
{"property": "segregation of a dopant, solute or vacancy to a planar fault", "host": "BN", "host_structure": "zinc-blende", "fault": "coherent twin boundary on (1 1 1)", "guest": "Sb on a site of B, neutral", "series": ["Guests on sites of B at the coherent twin boundary on (1 1 1) in zinc-blende BN"], "definition": "A segregation energy is that of the cell with the guest at a site, less that with it at the reference, 7.6 Å from the fault's middle. A negative one means that the fault binds the guest. The twin is a rotated one, which keeps the crystal's polarity. The record is for this charge alone, which needn't be the stable one.", "method": "r²SCAN, with plane waves and PAW, in a fixed periodic cell of 384 sites, in which the faults lie 17 Å apart and the guest 8.8 Å from its images. The learned potential PET-MAD, which knows no charge, relaxed 24 starts, with the guest or its neighbours pushed off each site. r²SCAN relaxed every atom, from each ideal site, and from six pushes of the guest or a neighbour, shaken and without symmetry. The plane waves faded out smoothly about a cutoff of 510 eV, with Gaussian smearing of 0.01 eV, and energies are taken to zero width. The k-mesh was 3×3×1, shifted off Γ. The DFT code's search for lower electronic states ran on each final structure, and included magnetic ones. HSE06 and PBEsol repeated the main sites as single points on r²SCAN's structures, at 480 and 480 eV. The structures were scaled by 0.999 for PBEsol, which brings the pure host to that functional's own volume. There is no spin–orbit coupling, and no vibration or temperature. Neighbours are listed out to 1.91 Å, or to 1.22 times the nearest one's distance if that is more.", "known_errors": "No segregation energy has been checked against a measurement. Wider or longer cells moved ten guests' energies by 0.003 eV (3%) on average, and at most by 0.019. A search with about three times the starts, and harder shakes, changed one of 32 cases drawn at random by over 0.01 eV: an interstitial H, by 0.08. None of those guests had a lone pair.", "lowest_site_near_the_fault": {"height_ang": 1.31}, "sites": [{"height_ang": -0.79, "r2SCAN": {"without_the_guest": {"stacking": "hexagonal", "neighbours_ang": "3 N at 1.564, 1 N at 1.576", "bader_charge_e": 2.26}, "neighbours_ang": "2 N at 1.938, 1 N at 1.950, 1 N at 1.992, 2 B at 2.363", "move_off_the_site_ang": 0.29, "bader_charge_e": 1.88, "gap_on_a_mesh_that_misses_the_band_edges_eV": 1.31}}, {"height_ang": 1.31, "r2SCAN": {"without_the_guest": {"stacking": "cubic", "neighbours_ang": "4 N at 1.564", "bader_charge_e": 2.27}, "neighbours_ang": "1 N at 1.973, 1 N at 1.982, 2 N at 1.991", "move_off_the_site_ang": 0.2, "bader_charge_e": 1.87, "gap_on_a_mesh_that_misses_the_band_edges_eV": 1.4}}, {"height_ang": -2.88, "r2SCAN": {"without_the_guest": {"stacking": "cubic", "neighbours_ang": "4 N at 1.563", "bader_charge_e": 2.26}, "neighbours_ang": "2 N at 1.926, 1 N at 1.933, 1 N at 1.988", "move_off_the_site_ang": 0.29, "bader_charge_e": 1.91, "gap_on_a_mesh_that_misses_the_band_edges_eV": 1.35}}, {"height_ang": 3.39, "r2SCAN": {"without_the_guest": {"stacking": "cubic", "neighbours_ang": "4 N at 1.563", "bader_charge_e": 2.26}, "neighbours_ang": "2 N at 1.927, 1 N at 1.934, 1 N at 1.989", "move_off_the_site_ang": 0.29, "bader_charge_e": 1.91, "gap_on_a_mesh_that_misses_the_band_edges_eV": 1.41}}, {"height_ang": -7.04, "r2SCAN": {"without_the_guest": {"stacking": "cubic", "neighbours_ang": "4 N at 1.563", "bader_charge_e": 2.26}, "neighbours_ang": "2 N at 1.925, 1 N at 1.933, 1 N at 1.988", "move_off_the_site_ang": 0.29, "bader_charge_e": 1.92, "gap_on_a_mesh_that_misses_the_band_edges_eV": 1.35}}, {"height_ang": 7.56, "role": "the reference", "stands_at_eV": 0.0, "r2SCAN": {"without_the_guest": {"stacking": "cubic", "neighbours_ang": "4 N at 1.563", "bader_charge_e": 2.26}, "neighbours_ang": "2 N at 1.925, 1 N at 1.933, 1 N at 1.988", "move_off_the_site_ang": 0.29, "bader_charge_e": 1.92, "gap_on_a_mesh_that_misses_the_band_edges_eV": 1.37}}], "change_in_the_fault's_energy_for_each_percent_of_those_sites_mJ_per_m2": {"about": "It's an estimate for dilute guests spread at random, with no segregation. One part sums the energies on the 4 atomic planes of B nearest the fault, and is uncertain by about 0.6, from the reference alone. The other is from the fault's own stress, as each per cent changes the lattice by +0.519%, taken as alike along all axes.", "r2SCAN": -1.8, "its_parts": {"from_the_lattice": 7.3}}, "relaxation_volume_at_the_reference_from_the_cell's_pressure_r2SCAN_ang3": 18.3, "clean_fault_r2SCAN": {"energy_mJ_per_m2": 93.8, "volume_for_each_site_ang3": 5.89}, "perfect_crystal_r2SCAN": {"space_group": "F-43m (216)", "unstrained_cell_to_which_the_indices_refer": {"a_ang": 3.61, "b_ang": 3.61, "c_ang": 3.61, "alpha": 90.0, "beta": 90.0, "gamma": 90.0}, "bulk_modulus_at_fixed_shape_and_sites_GPa": 391, "unstrained_gap_eV": 5.0}, "structures_r2SCAN": {"about": "The atoms are those nearest the guest, in Å from it, with z along the fault's normal.", "cell_ang": [[7.657, -4.421, 0.0], [0.0, 8.842, 0.0], [0.0, 0.0, 33.382]], "at_a_height_of_-0.79_ang": ["Sb 0.000 0.000 0.000", "N -0.345 -1.705 -0.854", "N 1.304 1.151 -0.853", "N -0.314 0.182 1.916", "N -1.620 0.936 -0.684", "B 1.041 -2.117 -0.121", "B 2.355 0.158 -0.121", "B -0.262 -1.356 2.133", "B 1.044 0.905 2.132", "B 1.110 2.443 -0.158", "B -1.560 -2.183 -0.158", "B -0.259 -1.436 -2.304", "B 1.115 0.943 -2.304", "N 2.315 0.158 1.501", "N 1.022 -2.083 1.501", "N 2.338 -1.349 -0.660", "B -1.574 0.909 2.139", "B -2.820 0.145 -0.103", "B -1.535 2.370 -0.103", "B -1.518 0.877 -2.249"], "at_the_reference": ["Sb 0.000 0.000 0.000", "N 0.334 -1.695 -0.849", "N -1.301 1.137 -0.850", "N 0.351 0.202 1.890", "N 1.616 0.933 -0.687", "B -2.371 0.149 -0.127", "B -1.057 -2.129 -0.127", "B -1.049 -0.606 2.063", "B -1.108 2.441 -0.161", "B 1.560 -2.180 -0.161", "B 1.579 -0.595 2.113", "B 0.275 1.665 2.113", "B 0.254 -1.435 -2.307", "B -1.116 0.937 -2.307", "N -1.035 -2.098 1.484", "N -2.334 0.152 1.484", "N -2.340 -1.351 -0.662", "B 1.526 2.374 -0.109", "B 2.819 0.134 -0.109", "B 1.515 0.875 -2.251"]}, "run_times": ["r²SCAN relaxation of the perfect crystal, in the DFT code (2 atoms): 6 s on 8 vCPUs (AMD EPYC).", "r²SCAN relaxation of a fault, with single points of it and of the perfect crystal, in the DFT code (32 atoms): 139 s on 16 vCPUs (Intel Xeon).", "a search of a guest's sites and forms on the learned potential PET-MAD (384 atoms): 388 s on 16 vCPUs (AMD EPYC).", "r²SCAN runs of the wide cell without a guest, in the DFT code, 2 runs (384 atoms): 37 to 224 s each on 16 vCPUs (AMD EPYC, Intel Xeon).", "r²SCAN relaxation and single point of a guest at one site, in the DFT code, 42 runs (384 atoms): 543 to 2,994 s each on 16 vCPUs (AMD EPYC, Intel Xeon, Intel Xeon 6975P-C).", "HSE06 single points on r²SCAN's structures, in the DFT code (384 atoms): 122 s on one H100.", "PBEsol search for the perfect crystal's volume, in the DFT code (2 atoms): 4 s on 8 vCPUs (AMD EPYC).", "PBEsol single points on r²SCAN's structures, in the DFT code, 3 runs (384 atoms): 383 to 515 s each on 16 vCPUs (AMD EPYC 9755)."]}